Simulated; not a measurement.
{"formula": "VSeI", "space_group": "I-4m2", "property": "band gap", "method": {"name": "HSE06, without phonons or spin–orbit coupling, but for the values that name the coupling", "program": "dft", "known_error": "In our tests on 44 magnetic insulators of 3d metals, HSE06 missed the measured gap, mostly an edge of absorption, by 0.7 eV on average, and was usually too wide."}, "notes": ["Whether the gap is direct is judged in the zone of the magnetic cell, which is twice as large as the crystal's primitive cell and folds its bands.", "HSE06 can hold up moments and open a false gap in a compound that is really a metal, as many with one d electron or a mixed valence are.", "That is with the moments along c, and is only an estimate, since a magnet's band edges may be other states in the two methods.", "The remaining notes are on the crystal's structure and ground state.", "r²SCAN+rVV10 can choose the wrong magnetic order, or give one to a crystal that really has none."], "caution": "The crystal's structure or ground state is in some doubt; see the notes after the results.", "structure": {"cell": {"a": 7.707, "c": 10.508}, "sites": [["V", "8i", 0.2238, 0, 0.0978], ["Se", "8i", 0.2334, 0, 0.8688], ["I", "8i", 0.2563, 0, 0.3765]], "relaxed_in": "r²SCAN+rVV10", "starting_structure": "a guess, made by putting other elements into another crystal's structure, and relaxing or resizing it with learned potentials"}, "values": {"band_gap_eV": 1.48, "gap_type": "direct", "least_direct_gap_eV": 1.48, "band_gap_with_spin_orbit_eV": 1.48}, "ground_state": {"method": "r²SCAN+rVV10", "program": "dft", "energy_above_hull_meV_per_atom": 16, "band_gap_eV": 0.68, "band_gap_with_spin_orbit_eV": 0.67, "magnetic_order": "antiferromagnetic", "kind_of_order_is_decided_in_this_method": false}, "notes_on_the_results": {"notes": ["Spin–orbit coupling doesn't change the gap in r²SCAN+rVV10 on this structure, and so is taken not to change HSE06's.", "The remaining notes are on the crystal's structure and ground state.", "The crystal's relaxation began in space group F-43m with 12 atoms in the primitive cell, and didn't keep that symmetry.", "The magnetic order is undecided, since the states that were compared may fill their orbitals differently.", "Against the structure on which the magnetic orders were first compared, the lowest one's relaxation strains the crystal by up to 2.1% and shifts atoms by up to 0.13 Å."]}, "run_times": {"this_property": ["HSE06 single point with band energies (24 atoms, 18 k-points, bands at 5 k-points, spin-polarised): 2.0 min on 32 vCPUs (Intel Xeon)."]}}